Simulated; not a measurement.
{"series": "Thermal ALD on Ir(100) with CH3OH", "what_changes": "the metal's precursor", "about": "These values are gathered from the members' own records, and the series may have further members that aren't given here. A pair of members is compared in the methods that have both. The methods disagree on it if two put it in opposite orders, each by more than any stated margin, and it's otherwise too close to tell if one is within that margin. Signs are counted likewise. A percentage is null where the mean size is within the margin. Agreement between methods doesn't show that they're right.", "quantities": [{"quantity": "the lowest temperature at which the precursor by itself goes on depositing its metal, or a carbide, nitride, oxide or phosphide of it, in K", "methods_and_checks": ["Our own mean-field simulations of thermal ALD on one face of the film, every 25 °C from 50 to 650 °C, with rate constants from plane-wave DFT: rev-vdW-DF2's structures and vibrations, and each functional's single points. Doses are 10 Pa of the precursor for 2 s and 100 Pa of each co-reactant for 10 s. optB88-vdW is close kin to rev-vdW-DF2, and RPBE has no dispersion, which can give a molecule a false barrier to landing. The model has only the film's own surface and buries free carbon only where a quantity says so, so it can miss the decomposition that ends a real window. It assumes that by-products never return, so that an uphill cycle can run, that a dose of Si or B limits itself, and that just one layer of a compound film can react in a cycle, and mixes freely. It also assumes that H and a co-reactant's own species don't crowd the precursor's, though in DFT's layers they do. Many windows rest on that, so a note gives rev-vdW-DF2's value with shared crowding where it differs. Each cycle has its own list of steps, whose choice can change a carbon-bearing precursor's growth hundreds of times, and decide whether there is any. A full layer can jam, since a step's products need their whole size in it, which can give a false lack of growth. Growth can be very sensitive to those sizes: making one residue 7% smaller cut one cycle's a hundredfold, and giving fragments that differ only in H their own sizes, in place of one, moved some onsets by over 200 K, in several functionals alike. Growth counts as the film's where it's near its composition, the precursor doesn't go on depositing with its residues, and no one foreign solid stays favoured, with over one atom a nm² of its foreign elements on the face, through all the doses (in unlimited growth, the precursor's) of the last cycle, or of most of the last ones where they swing. One usually is after some dose, so a real film may be impure. Growth doesn't count as self-limited where a longer dose of the precursor, or of a co-reactant with Al or Zn, was found to raise the deposit steeply, to several layers. All four functionals put every checked deposition from a halide, a carbonyl or RuO4 too far uphill, by about half of its enthalpy's mean size, so a lack of growth, or etching, may be false even where they agree. This model missed our pass mark against published processes (70% of each outcome right, and temperatures within 50 K, better than guessing their median and 75% in order). So did an earlier version, whose cases guided its changes. It ran at its own doses, on flat faces, and is fitted to no case, but wasn't built blind to any. Growth counted, self-limited or not, at any temperature that the paper tried, unless one foreign solid stayed favoured. The figures are rev-vdW-DF2's. Its new cases are too few for a pass. Of 6 processes that grew the metal, it grew it in 3, but all of those are just old cases with one more dose. In 6 that grew an oxide or a nitride, it grew no metal, but nothing else either. For 7 precursors, its temperatures of decomposition were a mean 219 K from the published ones (42% of the absolute temperature; +162 K with its sign), or 120 K (23%; +40 K) if their carbon can become graphite, against 85 K for guessing their median. Many of the published ones are only upper bounds, and one is disputed. On the old cases, which are no test of the changes, it grew the metal in 19 of the 24 that did (RPBE in 4, and rev-vdW-DF2 in 2 if every adsorbate crowds every other), and wrongly in 3 of the 11 that didn't. It was off by 78 K (16%; +58 K) in 18 lowest reported temperatures of growth, against 47 K for guessing, and by 267 K (50%; +255 K) in 8 of decomposition, or 126 K (24%; +37 K) with graphite, against 86 K. Temperatures outside 50 to 650 °C count as those ends, and without graphite 9 of the 15 precursors didn't decompose below 650 °C. Most of the processes that grew the metal burn the ligands of Ru, Rh or Ir, and none confirms the model's growth from a chloride, or of a silicide or an aluminide. The model also missed our pass mark on published processes for Co, Cu, Ni, Pt, W and four nitrides, with no silicide or aluminide among them. They were listed beforehand, but the model was then changed after runs on closely related cycles, and a few weren't calculated. In rev-vdW-DF2 it grew the metal in 13 of 15 that did (7 if every adsorbate crowds every other, and 4 in RPBE), though two of those were only a Cu precursor's own decomposition. The count stayed at 13 until more of nitrogen's steps were added, which made it 14, but that came after these results had been seen, so the gain is no test. It grew the metal in just 2 of 12 more that had been set aside as poorer tests. It grew a conducting nitride in 2 of 10 that did, and only from 450 °C. Of 28 that gave an oxide, another nitride or nothing, it wrongly grew the conductor in 11 (4 with that crowding), and nothing in 14. With O₂ or O₃ as the only co-reactant, all 12 processes of Co, Cu, Ni and W really gave oxides, but it gave the metal in 7. It was off by a mean 122 K (23% of the absolute temperature; +89 K with its sign) in 11 lowest reported temperatures of growth, most of all on the nitrides, against 79 K for guessing their median. In 11 temperatures of decomposition, many only bounds and none on Cu or Ni, it was off by 264 K (51%; +264 K), or 135 K (26%; +84 K) with graphite, against 66 K. Those figures count as 650 °C the 2 that didn't grow below that, and the 7 that didn't decompose (1 with graphite)."], "members": [{"member": "Ir(C2H4)2(acac)", "note": "No temperature can be given in rev-vdW-DF2, r²SCAN+rVV10, optB88-vdW and RPBE. As the precursor lands, a ligand already lets go of much of its hold on the metal, so its binding includes that, and its first barriers aren't those of the whole molecule. Whether a search finds such a form is partly chance, and can make similar precursors' binding differ by over 2 eV. The precursor's carbon has no sink in the model's main runs, so any that stays shuts the face, and limits the growth by assumption. A lack of deposition by the precursor alone, or a window's upper end, is therefore no sign that it's stable. In the other limit, if its carbon can also become graphite with no barrier, which may be too easy, the precursor alone first goes on depositing at 175 °C in rev-vdW-DF2. Only bare C atoms and chains become graphite, so any other fragments can jam the face, and delay that by over 100 K."}, {"member": "Ir(C2H4)2Cp", "note": "No temperature can be given in rev-vdW-DF2, r²SCAN+rVV10, optB88-vdW and RPBE. The precursor's carbon has no sink in the model's main runs, so any that stays shuts the face, and limits the growth by assumption. A lack of deposition by the precursor alone, or a window's upper end, is therefore no sign that it's stable. In the other limit, if its carbon can also become graphite with no barrier, which may be too easy, the precursor alone first goes on depositing at 250 °C in rev-vdW-DF2. Only bare C atoms and chains become graphite, so any other fragments can jam the face, and delay that by over 100 K."}, {"member": "Ir(CH2CHCH2)(CO)3", "note": "No temperature can be given in RPBE. As the precursor lands, a ligand already lets go of much of its hold on the metal, so its binding includes that, and its first barriers aren't those of the whole molecule. Whether a search finds such a form is partly chance, and can make similar precursors' binding differ by over 2 eV. The precursor's carbon has no sink in the model's main runs, so any that stays shuts the face, and limits the growth by assumption. A lack of deposition by the precursor alone, or a window's upper end, is therefore no sign that it's stable. In the other limit, if its carbon can also become graphite with no barrier, which may be too easy, the precursor alone first goes on depositing at 175 °C in rev-vdW-DF2. Only bare C atoms and chains become graphite, so any other fragments can jam the face, and delay that by over 100 K.", "rev-vdW-DF2": 523.0, "r²SCAN+rVV10": 548.0, "optB88-vdW": 473.0}, {"member": "Ir(CH2CHCH2)3", "note": "No temperature can be given in rev-vdW-DF2, r²SCAN+rVV10, optB88-vdW and RPBE. The precursor's carbon has no sink in the model's main runs, so any that stays shuts the face, and limits the growth by assumption. A lack of deposition by the precursor alone, or a window's upper end, is therefore no sign that it's stable. In the other limit, if its carbon can also become graphite with no barrier, which may be too easy, the precursor alone first goes on depositing at 150 °C in rev-vdW-DF2. Only bare C atoms and chains become graphite, so any other fragments can jam the face, and delay that by over 100 K."}, {"member": "Ir(CH2CHCHCH2)Cp", "note": "No temperature can be given in rev-vdW-DF2, r²SCAN+rVV10 and RPBE. The precursor's carbon has no sink in the model's main runs, so any that stays shuts the face, and limits the growth by assumption. A lack of deposition by the precursor alone, or a window's upper end, is therefore no sign that it's stable. In the other limit, if its carbon can also become graphite with no barrier, which may be too easy, the precursor alone first goes on depositing at 225 °C in rev-vdW-DF2. Only bare C atoms and chains become graphite, so any other fragments can jam the face, and delay that by over 100 K.", "optB88-vdW": 698.0}, {"member": "Ir(EtCp)(chd)", "note": "No temperature can be given in rev-vdW-DF2, r²SCAN+rVV10, optB88-vdW and RPBE. The precursor's carbon has no sink in the model's main runs, so any that stays shuts the face, and limits the growth by assumption. A lack of deposition by the precursor alone, or a window's upper end, is therefore no sign that it's stable. In the other limit, if its carbon can also become graphite with no barrier, which may be too easy, the precursor alone first goes on depositing at 300 °C in rev-vdW-DF2. Only bare C atoms and chains become graphite, so any other fragments can jam the face, and delay that by over 100 K."}, {"member": "Ir(EtCp)(cod)", "note": "No temperature can be given in rev-vdW-DF2, r²SCAN+rVV10, optB88-vdW and RPBE. The precursor's carbon has no sink in the model's main runs, so any that stays shuts the face, and limits the growth by assumption. A lack of deposition by the precursor alone, or a window's upper end, is therefore no sign that it's stable. In the other limit, if its carbon can also become graphite with no barrier, which may be too easy, the precursor alone first goes on depositing at 325 °C in rev-vdW-DF2. Only bare C atoms and chains become graphite, so any other fragments can jam the face, and delay that by over 100 K."}, {"member": "Ir(MeCp)(chd)", "note": "No temperature can be given in rev-vdW-DF2, r²SCAN+rVV10 and RPBE. With shared crowding, 898 K. As the precursor lands, a ligand already lets go of much of its hold on the metal, so its binding includes that, and its first barriers aren't those of the whole molecule. Whether a search finds such a form is partly chance, and can make similar precursors' binding differ by over 2 eV. The precursor's carbon has no sink in the model's main runs, so any that stays shuts the face, and limits the growth by assumption. A lack of deposition by the precursor alone, or a window's upper end, is therefore no sign that it's stable. In the other limit, if its carbon can also become graphite with no barrier, which may be too easy, the precursor alone first goes on depositing at 325 °C in rev-vdW-DF2. Only bare C atoms and chains become graphite, so any other fragments can jam the face, and delay that by over 100 K."}, {"member": "Ir(MeCp)(cod)", "note": "No temperature can be given in rev-vdW-DF2, r²SCAN+rVV10, optB88-vdW and RPBE. The precursor's carbon has no sink in the model's main runs, so any that stays shuts the face, and limits the growth by assumption. A lack of deposition by the precursor alone, or a window's upper end, is therefore no sign that it's stable. In the other limit, if its carbon can also become graphite with no barrier, which may be too easy, the precursor alone first goes on depositing at 325 °C in rev-vdW-DF2. Only bare C atoms and chains become graphite, so any other fragments can jam the face, and delay that by over 100 K."}, {"member": "Ir(acac)(CO)2", "note": "No temperature can be given in rev-vdW-DF2, r²SCAN+rVV10, optB88-vdW and RPBE. The precursor's carbon has no sink in the model's main runs, so any that stays shuts the face, and limits the growth by assumption. A lack of deposition by the precursor alone, or a window's upper end, is therefore no sign that it's stable. In the other limit, if its carbon can also become graphite with no barrier, which may be too easy, the precursor alone first goes on depositing at 175 °C in rev-vdW-DF2. Only bare C atoms and chains become graphite, so any other fragments can jam the face, and delay that by over 100 K."}, {"member": "Ir(acac)3", "note": "No temperature can be given in rev-vdW-DF2, r²SCAN+rVV10, optB88-vdW and RPBE. The precursor's carbon has no sink in the model's main runs, so any that stays shuts the face, and limits the growth by assumption. A lack of deposition by the precursor alone, or a window's upper end, is therefore no sign that it's stable. In the other limit, if its carbon can also become graphite with no barrier, which may be too easy, the precursor alone first goes on depositing at 250 °C in rev-vdW-DF2. Only bare C atoms and chains become graphite, so any other fragments can jam the face, and delay that by over 100 K. Near or below the simulated amounts of C*, DFT's layers rebuild the face or react, so their saturation is unsure, and a real face may go on reacting."}, {"member": "Ir(cod)Cp", "note": "No temperature can be given in rev-vdW-DF2, r²SCAN+rVV10, optB88-vdW and RPBE. The precursor's carbon has no sink in the model's main runs, so any that stays shuts the face, and limits the growth by assumption. A lack of deposition by the precursor alone, or a window's upper end, is therefore no sign that it's stable. In the other limit, if its carbon can also become graphite with no barrier, which may be too easy, the precursor alone first goes on depositing at 300 °C in rev-vdW-DF2. Only bare C atoms and chains become graphite, so any other fragments can jam the face, and delay that by over 100 K."}, {"member": "Ir(hfac)(CO)2", "note": "No temperature can be given in rev-vdW-DF2, r²SCAN+rVV10, optB88-vdW and RPBE. The precursor's carbon has no sink in the model's main runs, so any that stays shuts the face, and limits the growth by assumption. A lack of deposition by the precursor alone, or a window's upper end, is therefore no sign that it's stable. In the other limit, if its carbon can also become graphite with no barrier, which may be too easy, the precursor alone still stops up to 650 °C in rev-vdW-DF2. Other residues, or fragments that don't reach bare C, can still shut the face, so that is no sign of stability either."}, {"member": "IrCp(CO)2", "note": "No temperature can be given in rev-vdW-DF2 and RPBE. As the precursor lands, a ligand already lets go of much of its hold on the metal, so its binding includes that, and its first barriers aren't those of the whole molecule. Whether a search finds such a form is partly chance, and can make similar precursors' binding differ by over 2 eV. The precursor's carbon has no sink in the model's main runs, so any that stays shuts the face, and limits the growth by assumption. A lack of deposition by the precursor alone, or a window's upper end, is therefore no sign that it's stable. In the other limit, if its carbon can also become graphite with no barrier, which may be too easy, the precursor alone first goes on depositing at 250 °C in rev-vdW-DF2. Only bare C atoms and chains become graphite, so any other fragments can jam the face, and delay that by over 100 K.", "r²SCAN+rVV10": 848.0, "optB88-vdW": 773.0}, {"member": "IrF6", "note": "None up to 923 K in rev-vdW-DF2, r²SCAN+rVV10, optB88-vdW and RPBE."}]}, {"quantity": "the lowest temperature at which one dose of the precursor by itself leaves a C atom a nm² in broken ligands, in K", "methods_and_checks": ["Our own mean-field simulations of thermal ALD on one face of the film, every 25 °C from 50 to 650 °C, with rate constants from plane-wave DFT: rev-vdW-DF2's structures and vibrations, and each functional's single points. Doses are 10 Pa of the precursor for 2 s and 100 Pa of each co-reactant for 10 s. optB88-vdW is close kin to rev-vdW-DF2, and RPBE has no dispersion, which can give a molecule a false barrier to landing. The model has only the film's own surface and buries free carbon only where a quantity says so, so it can miss the decomposition that ends a real window. It assumes that by-products never return, so that an uphill cycle can run, that a dose of Si or B limits itself, and that just one layer of a compound film can react in a cycle, and mixes freely. It also assumes that H and a co-reactant's own species don't crowd the precursor's, though in DFT's layers they do. Many windows rest on that, so a note gives rev-vdW-DF2's value with shared crowding where it differs. Each cycle has its own list of steps, whose choice can change a carbon-bearing precursor's growth hundreds of times, and decide whether there is any. A full layer can jam, since a step's products need their whole size in it, which can give a false lack of growth. Growth can be very sensitive to those sizes: making one residue 7% smaller cut one cycle's a hundredfold, and giving fragments that differ only in H their own sizes, in place of one, moved some onsets by over 200 K, in several functionals alike. Growth counts as the film's where it's near its composition, the precursor doesn't go on depositing with its residues, and no one foreign solid stays favoured, with over one atom a nm² of its foreign elements on the face, through all the doses (in unlimited growth, the precursor's) of the last cycle, or of most of the last ones where they swing. One usually is after some dose, so a real film may be impure. Growth doesn't count as self-limited where a longer dose of the precursor, or of a co-reactant with Al or Zn, was found to raise the deposit steeply, to several layers. All four functionals put every checked deposition from a halide, a carbonyl or RuO4 too far uphill, by about half of its enthalpy's mean size, so a lack of growth, or etching, may be false even where they agree. This model missed our pass mark against published processes (70% of each outcome right, and temperatures within 50 K, better than guessing their median and 75% in order). So did an earlier version, whose cases guided its changes. It ran at its own doses, on flat faces, and is fitted to no case, but wasn't built blind to any. Growth counted, self-limited or not, at any temperature that the paper tried, unless one foreign solid stayed favoured. The figures are rev-vdW-DF2's. Its new cases are too few for a pass. Of 6 processes that grew the metal, it grew it in 3, but all of those are just old cases with one more dose. In 6 that grew an oxide or a nitride, it grew no metal, but nothing else either. For 7 precursors, its temperatures of decomposition were a mean 219 K from the published ones (42% of the absolute temperature; +162 K with its sign), or 120 K (23%; +40 K) if their carbon can become graphite, against 85 K for guessing their median. Many of the published ones are only upper bounds, and one is disputed. On the old cases, which are no test of the changes, it grew the metal in 19 of the 24 that did (RPBE in 4, and rev-vdW-DF2 in 2 if every adsorbate crowds every other), and wrongly in 3 of the 11 that didn't. It was off by 78 K (16%; +58 K) in 18 lowest reported temperatures of growth, against 47 K for guessing, and by 267 K (50%; +255 K) in 8 of decomposition, or 126 K (24%; +37 K) with graphite, against 86 K. Temperatures outside 50 to 650 °C count as those ends, and without graphite 9 of the 15 precursors didn't decompose below 650 °C. Most of the processes that grew the metal burn the ligands of Ru, Rh or Ir, and none confirms the model's growth from a chloride, or of a silicide or an aluminide. The model also missed our pass mark on published processes for Co, Cu, Ni, Pt, W and four nitrides, with no silicide or aluminide among them. They were listed beforehand, but the model was then changed after runs on closely related cycles, and a few weren't calculated. In rev-vdW-DF2 it grew the metal in 13 of 15 that did (7 if every adsorbate crowds every other, and 4 in RPBE), though two of those were only a Cu precursor's own decomposition. The count stayed at 13 until more of nitrogen's steps were added, which made it 14, but that came after these results had been seen, so the gain is no test. It grew the metal in just 2 of 12 more that had been set aside as poorer tests. It grew a conducting nitride in 2 of 10 that did, and only from 450 °C. Of 28 that gave an oxide, another nitride or nothing, it wrongly grew the conductor in 11 (4 with that crowding), and nothing in 14. With O₂ or O₃ as the only co-reactant, all 12 processes of Co, Cu, Ni and W really gave oxides, but it gave the metal in 7. It was off by a mean 122 K (23% of the absolute temperature; +89 K with its sign) in 11 lowest reported temperatures of growth, most of all on the nitrides, against 79 K for guessing their median. In 11 temperatures of decomposition, many only bounds and none on Cu or Ni, it was off by 264 K (51%; +264 K), or 135 K (26%; +84 K) with graphite, against 66 K. Those figures count as 650 °C the 2 that didn't grow below that, and the 7 that didn't decompose (1 with graphite)."], "members": [{"member": "Ir(C2H4)2(acac)", "note": "Perhaps lower in rev-vdW-DF2, r²SCAN+rVV10, optB88-vdW and RPBE. As the precursor lands, a ligand already lets go of much of its hold on the metal, so its binding includes that, and its first barriers aren't those of the whole molecule. Whether a search finds such a form is partly chance, and can make similar precursors' binding differ by over 2 eV. The precursor's carbon has no sink in the model's main runs, so any that stays shuts the face, and limits the growth by assumption. A lack of deposition by the precursor alone, or a window's upper end, is therefore no sign that it's stable. In the other limit, if its carbon can also become graphite with no barrier, which may be too easy, the precursor alone first goes on depositing at 175 °C in rev-vdW-DF2. Only bare C atoms and chains become graphite, so any other fragments can jam the face, and delay that by over 100 K.", "rev-vdW-DF2": 323.0, "r²SCAN+rVV10": 323.0, "optB88-vdW": 323.0, "RPBE": 323.0}, {"member": "Ir(C2H4)2Cp", "note": "None up to 923 K in RPBE. Perhaps lower in rev-vdW-DF2, r²SCAN+rVV10 and optB88-vdW. The precursor's carbon has no sink in the model's main runs, so any that stays shuts the face, and limits the growth by assumption. A lack of deposition by the precursor alone, or a window's upper end, is therefore no sign that it's stable. In the other limit, if its carbon can also become graphite with no barrier, which may be too easy, the precursor alone first goes on depositing at 250 °C in rev-vdW-DF2. Only bare C atoms and chains become graphite, so any other fragments can jam the face, and delay that by over 100 K.", "rev-vdW-DF2": 323.0, "r²SCAN+rVV10": 323.0, "optB88-vdW": 323.0}, {"member": "Ir(CH2CHCH2)(CO)3", "note": "Perhaps lower in rev-vdW-DF2, r²SCAN+rVV10, optB88-vdW and RPBE. As the precursor lands, a ligand already lets go of much of its hold on the metal, so its binding includes that, and its first barriers aren't those of the whole molecule. Whether a search finds such a form is partly chance, and can make similar precursors' binding differ by over 2 eV. The precursor's carbon has no sink in the model's main runs, so any that stays shuts the face, and limits the growth by assumption. A lack of deposition by the precursor alone, or a window's upper end, is therefore no sign that it's stable. In the other limit, if its carbon can also become graphite with no barrier, which may be too easy, the precursor alone first goes on depositing at 175 °C in rev-vdW-DF2. Only bare C atoms and chains become graphite, so any other fragments can jam the face, and delay that by over 100 K.", "rev-vdW-DF2": 323.0, "r²SCAN+rVV10": 323.0, "optB88-vdW": 323.0, "RPBE": 323.0}, {"member": "Ir(CH2CHCH2)3", "note": "Perhaps lower in rev-vdW-DF2, r²SCAN+rVV10 and optB88-vdW. The precursor's carbon has no sink in the model's main runs, so any that stays shuts the face, and limits the growth by assumption. A lack of deposition by the precursor alone, or a window's upper end, is therefore no sign that it's stable. In the other limit, if its carbon can also become graphite with no barrier, which may be too easy, the precursor alone first goes on depositing at 150 °C in rev-vdW-DF2. Only bare C atoms and chains become graphite, so any other fragments can jam the face, and delay that by over 100 K.", "rev-vdW-DF2": 323.0, "r²SCAN+rVV10": 323.0, "optB88-vdW": 323.0, "RPBE": 698.0}, {"member": "Ir(CH2CHCHCH2)Cp", "note": "None up to 923 K in RPBE. Perhaps lower in rev-vdW-DF2, r²SCAN+rVV10 and optB88-vdW. The precursor's carbon has no sink in the model's main runs, so any that stays shuts the face, and limits the growth by assumption. A lack of deposition by the precursor alone, or a window's upper end, is therefore no sign that it's stable. In the other limit, if its carbon can also become graphite with no barrier, which may be too easy, the precursor alone first goes on depositing at 225 °C in rev-vdW-DF2. Only bare C atoms and chains become graphite, so any other fragments can jam the face, and delay that by over 100 K.", "rev-vdW-DF2": 323.0, "r²SCAN+rVV10": 323.0, "optB88-vdW": 323.0}, {"member": "Ir(EtCp)(chd)", "note": "None up to 923 K in RPBE. Perhaps lower in rev-vdW-DF2, r²SCAN+rVV10 and optB88-vdW. The precursor's carbon has no sink in the model's main runs, so any that stays shuts the face, and limits the growth by assumption. A lack of deposition by the precursor alone, or a window's upper end, is therefore no sign that it's stable. In the other limit, if its carbon can also become graphite with no barrier, which may be too easy, the precursor alone first goes on depositing at 300 °C in rev-vdW-DF2. Only bare C atoms and chains become graphite, so any other fragments can jam the face, and delay that by over 100 K.", "rev-vdW-DF2": 323.0, "r²SCAN+rVV10": 323.0, "optB88-vdW": 323.0}, {"member": "Ir(EtCp)(cod)", "note": "None up to 923 K in RPBE. Perhaps lower in rev-vdW-DF2, r²SCAN+rVV10 and optB88-vdW. The precursor's carbon has no sink in the model's main runs, so any that stays shuts the face, and limits the growth by assumption. A lack of deposition by the precursor alone, or a window's upper end, is therefore no sign that it's stable. In the other limit, if its carbon can also become graphite with no barrier, which may be too easy, the precursor alone first goes on depositing at 325 °C in rev-vdW-DF2. Only bare C atoms and chains become graphite, so any other fragments can jam the face, and delay that by over 100 K.", "rev-vdW-DF2": 323.0, "r²SCAN+rVV10": 323.0, "optB88-vdW": 323.0}, {"member": "Ir(MeCp)(chd)", "note": "Perhaps lower in rev-vdW-DF2, r²SCAN+rVV10, optB88-vdW and RPBE. As the precursor lands, a ligand already lets go of much of its hold on the metal, so its binding includes that, and its first barriers aren't those of the whole molecule. Whether a search finds such a form is partly chance, and can make similar precursors' binding differ by over 2 eV. The precursor's carbon has no sink in the model's main runs, so any that stays shuts the face, and limits the growth by assumption. A lack of deposition by the precursor alone, or a window's upper end, is therefore no sign that it's stable. In the other limit, if its carbon can also become graphite with no barrier, which may be too easy, the precursor alone first goes on depositing at 325 °C in rev-vdW-DF2. Only bare C atoms and chains become graphite, so any other fragments can jam the face, and delay that by over 100 K.", "rev-vdW-DF2": 323.0, "r²SCAN+rVV10": 323.0, "optB88-vdW": 323.0, "RPBE": 323.0}, {"member": "Ir(MeCp)(cod)", "note": "None up to 923 K in RPBE. Perhaps lower in rev-vdW-DF2, r²SCAN+rVV10 and optB88-vdW. The precursor's carbon has no sink in the model's main runs, so any that stays shuts the face, and limits the growth by assumption. A lack of deposition by the precursor alone, or a window's upper end, is therefore no sign that it's stable. In the other limit, if its carbon can also become graphite with no barrier, which may be too easy, the precursor alone first goes on depositing at 325 °C in rev-vdW-DF2. Only bare C atoms and chains become graphite, so any other fragments can jam the face, and delay that by over 100 K.", "rev-vdW-DF2": 323.0, "r²SCAN+rVV10": 323.0, "optB88-vdW": 323.0}, {"member": "Ir(acac)(CO)2", "note": "Perhaps lower in rev-vdW-DF2, r²SCAN+rVV10, optB88-vdW and RPBE. The precursor's carbon has no sink in the model's main runs, so any that stays shuts the face, and limits the growth by assumption. A lack of deposition by the precursor alone, or a window's upper end, is therefore no sign that it's stable. In the other limit, if its carbon can also become graphite with no barrier, which may be too easy, the precursor alone first goes on depositing at 175 °C in rev-vdW-DF2. Only bare C atoms and chains become graphite, so any other fragments can jam the face, and delay that by over 100 K.", "rev-vdW-DF2": 323.0, "r²SCAN+rVV10": 323.0, "optB88-vdW": 323.0, "RPBE": 323.0}, {"member": "Ir(acac)3", "note": "None up to 923 K in RPBE. Perhaps lower in rev-vdW-DF2, r²SCAN+rVV10 and optB88-vdW. The precursor's carbon has no sink in the model's main runs, so any that stays shuts the face, and limits the growth by assumption. A lack of deposition by the precursor alone, or a window's upper end, is therefore no sign that it's stable. In the other limit, if its carbon can also become graphite with no barrier, which may be too easy, the precursor alone first goes on depositing at 250 °C in rev-vdW-DF2. Only bare C atoms and chains become graphite, so any other fragments can jam the face, and delay that by over 100 K. Near or below the simulated amounts of C*, DFT's layers rebuild the face or react, so their saturation is unsure, and a real face may go on reacting.", "rev-vdW-DF2": 323.0, "r²SCAN+rVV10": 323.0, "optB88-vdW": 323.0}, {"member": "Ir(cod)Cp", "note": "Perhaps lower in rev-vdW-DF2, r²SCAN+rVV10 and optB88-vdW. The precursor's carbon has no sink in the model's main runs, so any that stays shuts the face, and limits the growth by assumption. A lack of deposition by the precursor alone, or a window's upper end, is therefore no sign that it's stable. In the other limit, if its carbon can also become graphite with no barrier, which may be too easy, the precursor alone first goes on depositing at 300 °C in rev-vdW-DF2. Only bare C atoms and chains become graphite, so any other fragments can jam the face, and delay that by over 100 K.", "rev-vdW-DF2": 323.0, "r²SCAN+rVV10": 323.0, "optB88-vdW": 323.0, "RPBE": 773.0}, {"member": "Ir(hfac)(CO)2", "note": "Perhaps lower in rev-vdW-DF2, r²SCAN+rVV10, optB88-vdW and RPBE. The precursor's carbon has no sink in the model's main runs, so any that stays shuts the face, and limits the growth by assumption. A lack of deposition by the precursor alone, or a window's upper end, is therefore no sign that it's stable. In the other limit, if its carbon can also become graphite with no barrier, which may be too easy, the precursor alone still stops up to 650 °C in rev-vdW-DF2. Other residues, or fragments that don't reach bare C, can still shut the face, so that is no sign of stability either.", "rev-vdW-DF2": 323.0, "r²SCAN+rVV10": 323.0, "optB88-vdW": 323.0, "RPBE": 323.0}, {"member": "IrCp(CO)2", "note": "Perhaps lower in rev-vdW-DF2, r²SCAN+rVV10 and optB88-vdW. As the precursor lands, a ligand already lets go of much of its hold on the metal, so its binding includes that, and its first barriers aren't those of the whole molecule. Whether a search finds such a form is partly chance, and can make similar precursors' binding differ by over 2 eV. The precursor's carbon has no sink in the model's main runs, so any that stays shuts the face, and limits the growth by assumption. A lack of deposition by the precursor alone, or a window's upper end, is therefore no sign that it's stable. In the other limit, if its carbon can also become graphite with no barrier, which may be too easy, the precursor alone first goes on depositing at 250 °C in rev-vdW-DF2. Only bare C atoms and chains become graphite, so any other fragments can jam the face, and delay that by over 100 K.", "rev-vdW-DF2": 323.0, "r²SCAN+rVV10": 323.0, "optB88-vdW": 323.0, "RPBE": 623.0}], "agreement": {"margin": 25.0, "all methods but RPBE": {"on_each_member's_sign": {"agree": 14, "disagree": 0}, "on_each_pair's_order": {"agree": 0, "disagree": 0, "too_close_to_tell": 91}}, "all methods": {"on_each_member's_sign": {"agree": 14, "disagree": 0}, "on_each_pair's_order": {"agree": 0, "disagree": 0, "too_close_to_tell": 91}}, "r²SCAN+rVV10 against rev-vdW-DF2": {"on_each_member's_sign": {"agree": 14, "disagree": 0}, "on_each_pair's_order": {"agree": 0, "disagree": 0, "too_close_to_tell": 91}, "mean_difference": 0.0, "mean_absolute_difference_as_percent_of_the_mean_size": 0.0, "mean_absolute_difference_in_changes_between_members_as_percent_of_their_mean_size": null}, "optB88-vdW against rev-vdW-DF2": {"on_each_member's_sign": {"agree": 14, "disagree": 0}, "on_each_pair's_order": {"agree": 0, "disagree": 0, "too_close_to_tell": 91}, "mean_difference": 0.0, "mean_absolute_difference_as_percent_of_the_mean_size": 0.0, "mean_absolute_difference_in_changes_between_members_as_percent_of_their_mean_size": null}, "RPBE against rev-vdW-DF2": {"on_each_member's_sign": {"agree": 8, "disagree": 0}, "on_each_pair's_order": {"agree": 0, "disagree": 0, "too_close_to_tell": 28}, "mean_difference": 141.0, "mean_absolute_difference_as_percent_of_the_mean_size": 43.5, "mean_absolute_difference_in_changes_between_members_as_percent_of_their_mean_size": null}}}, {"quantity": "the lowest temperature at which the precursor by itself goes on depositing if its carbon can also become graphite with no barrier, in K", "methods_and_checks": ["Our own mean-field simulations of thermal ALD on one face of the film, every 25 °C from 50 to 650 °C, with rate constants from plane-wave DFT: rev-vdW-DF2's structures and vibrations, and each functional's single points. Doses are 10 Pa of the precursor for 2 s and 100 Pa of each co-reactant for 10 s. optB88-vdW is close kin to rev-vdW-DF2, and RPBE has no dispersion, which can give a molecule a false barrier to landing. The model has only the film's own surface and buries free carbon only where a quantity says so, so it can miss the decomposition that ends a real window. It assumes that by-products never return, so that an uphill cycle can run, that a dose of Si or B limits itself, and that just one layer of a compound film can react in a cycle, and mixes freely. It also assumes that H and a co-reactant's own species don't crowd the precursor's, though in DFT's layers they do. Many windows rest on that, so a note gives rev-vdW-DF2's value with shared crowding where it differs. Each cycle has its own list of steps, whose choice can change a carbon-bearing precursor's growth hundreds of times, and decide whether there is any. A full layer can jam, since a step's products need their whole size in it, which can give a false lack of growth. Growth can be very sensitive to those sizes: making one residue 7% smaller cut one cycle's a hundredfold, and giving fragments that differ only in H their own sizes, in place of one, moved some onsets by over 200 K, in several functionals alike. Growth counts as the film's where it's near its composition, the precursor doesn't go on depositing with its residues, and no one foreign solid stays favoured, with over one atom a nm² of its foreign elements on the face, through all the doses (in unlimited growth, the precursor's) of the last cycle, or of most of the last ones where they swing. One usually is after some dose, so a real film may be impure. Growth doesn't count as self-limited where a longer dose of the precursor, or of a co-reactant with Al or Zn, was found to raise the deposit steeply, to several layers. All four functionals put every checked deposition from a halide, a carbonyl or RuO4 too far uphill, by about half of its enthalpy's mean size, so a lack of growth, or etching, may be false even where they agree. This model missed our pass mark against published processes (70% of each outcome right, and temperatures within 50 K, better than guessing their median and 75% in order). So did an earlier version, whose cases guided its changes. It ran at its own doses, on flat faces, and is fitted to no case, but wasn't built blind to any. Growth counted, self-limited or not, at any temperature that the paper tried, unless one foreign solid stayed favoured. The figures are rev-vdW-DF2's. Its new cases are too few for a pass. Of 6 processes that grew the metal, it grew it in 3, but all of those are just old cases with one more dose. In 6 that grew an oxide or a nitride, it grew no metal, but nothing else either. For 7 precursors, its temperatures of decomposition were a mean 219 K from the published ones (42% of the absolute temperature; +162 K with its sign), or 120 K (23%; +40 K) if their carbon can become graphite, against 85 K for guessing their median. Many of the published ones are only upper bounds, and one is disputed. On the old cases, which are no test of the changes, it grew the metal in 19 of the 24 that did (RPBE in 4, and rev-vdW-DF2 in 2 if every adsorbate crowds every other), and wrongly in 3 of the 11 that didn't. It was off by 78 K (16%; +58 K) in 18 lowest reported temperatures of growth, against 47 K for guessing, and by 267 K (50%; +255 K) in 8 of decomposition, or 126 K (24%; +37 K) with graphite, against 86 K. Temperatures outside 50 to 650 °C count as those ends, and without graphite 9 of the 15 precursors didn't decompose below 650 °C. Most of the processes that grew the metal burn the ligands of Ru, Rh or Ir, and none confirms the model's growth from a chloride, or of a silicide or an aluminide. The model also missed our pass mark on published processes for Co, Cu, Ni, Pt, W and four nitrides, with no silicide or aluminide among them. They were listed beforehand, but the model was then changed after runs on closely related cycles, and a few weren't calculated. In rev-vdW-DF2 it grew the metal in 13 of 15 that did (7 if every adsorbate crowds every other, and 4 in RPBE), though two of those were only a Cu precursor's own decomposition. The count stayed at 13 until more of nitrogen's steps were added, which made it 14, but that came after these results had been seen, so the gain is no test. It grew the metal in just 2 of 12 more that had been set aside as poorer tests. It grew a conducting nitride in 2 of 10 that did, and only from 450 °C. Of 28 that gave an oxide, another nitride or nothing, it wrongly grew the conductor in 11 (4 with that crowding), and nothing in 14. With O₂ or O₃ as the only co-reactant, all 12 processes of Co, Cu, Ni and W really gave oxides, but it gave the metal in 7. It was off by a mean 122 K (23% of the absolute temperature; +89 K with its sign) in 11 lowest reported temperatures of growth, most of all on the nitrides, against 79 K for guessing their median. In 11 temperatures of decomposition, many only bounds and none on Cu or Ni, it was off by 264 K (51%; +264 K), or 135 K (26%; +84 K) with graphite, against 66 K. Those figures count as 650 °C the 2 that didn't grow below that, and the 7 that didn't decompose (1 with graphite)."], "members": [{"member": "Ir(C2H4)2(acac)", "note": "No temperature can be given in RPBE. With shared crowding, 473 K. As the precursor lands, a ligand already lets go of much of its hold on the metal, so its binding includes that, and its first barriers aren't those of the whole molecule. Whether a search finds such a form is partly chance, and can make similar precursors' binding differ by over 2 eV. The precursor's carbon has no sink in the model's main runs, so any that stays shuts the face, and limits the growth by assumption. A lack of deposition by the precursor alone, or a window's upper end, is therefore no sign that it's stable. In the other limit, if its carbon can also become graphite with no barrier, which may be too easy, the precursor alone first goes on depositing at 175 °C in rev-vdW-DF2. Only bare C atoms and chains become graphite, so any other fragments can jam the face, and delay that by over 100 K.", "rev-vdW-DF2": 448.0, "r²SCAN+rVV10": 448.0, "optB88-vdW": 448.0}, {"member": "Ir(C2H4)2Cp", "note": "No temperature can be given in RPBE. With shared crowding, 573 K. The precursor's carbon has no sink in the model's main runs, so any that stays shuts the face, and limits the growth by assumption. A lack of deposition by the precursor alone, or a window's upper end, is therefore no sign that it's stable. In the other limit, if its carbon can also become graphite with no barrier, which may be too easy, the precursor alone first goes on depositing at 250 °C in rev-vdW-DF2. Only bare C atoms and chains become graphite, so any other fragments can jam the face, and delay that by over 100 K.", "rev-vdW-DF2": 523.0, "r²SCAN+rVV10": 573.0, "optB88-vdW": 523.0}, {"member": "Ir(CH2CHCH2)(CO)3", "note": "With shared crowding, 498 K. As the precursor lands, a ligand already lets go of much of its hold on the metal, so its binding includes that, and its first barriers aren't those of the whole molecule. Whether a search finds such a form is partly chance, and can make similar precursors' binding differ by over 2 eV. The precursor's carbon has no sink in the model's main runs, so any that stays shuts the face, and limits the growth by assumption. A lack of deposition by the precursor alone, or a window's upper end, is therefore no sign that it's stable. In the other limit, if its carbon can also become graphite with no barrier, which may be too easy, the precursor alone first goes on depositing at 175 °C in rev-vdW-DF2. Only bare C atoms and chains become graphite, so any other fragments can jam the face, and delay that by over 100 K.", "rev-vdW-DF2": 448.0, "r²SCAN+rVV10": 448.0, "optB88-vdW": 448.0, "RPBE": 423.0}, {"member": "Ir(CH2CHCH2)3", "note": "No temperature can be given in RPBE. With shared crowding, 473 K. The precursor's carbon has no sink in the model's main runs, so any that stays shuts the face, and limits the growth by assumption. A lack of deposition by the precursor alone, or a window's upper end, is therefore no sign that it's stable. In the other limit, if its carbon can also become graphite with no barrier, which may be too easy, the precursor alone first goes on depositing at 150 °C in rev-vdW-DF2. Only bare C atoms and chains become graphite, so any other fragments can jam the face, and delay that by over 100 K.", "rev-vdW-DF2": 423.0, "r²SCAN+rVV10": 448.0, "optB88-vdW": 423.0}, {"member": "Ir(CH2CHCHCH2)Cp", "note": "No temperature can be given in RPBE. With shared crowding, 523 K. The precursor's carbon has no sink in the model's main runs, so any that stays shuts the face, and limits the growth by assumption. A lack of deposition by the precursor alone, or a window's upper end, is therefore no sign that it's stable. In the other limit, if its carbon can also become graphite with no barrier, which may be too easy, the precursor alone first goes on depositing at 225 °C in rev-vdW-DF2. Only bare C atoms and chains become graphite, so any other fragments can jam the face, and delay that by over 100 K.", "rev-vdW-DF2": 498.0, "optB88-vdW": 523.0}, {"member": "Ir(EtCp)(chd)", "note": "No temperature can be given in RPBE. The precursor's carbon has no sink in the model's main runs, so any that stays shuts the face, and limits the growth by assumption. A lack of deposition by the precursor alone, or a window's upper end, is therefore no sign that it's stable. In the other limit, if its carbon can also become graphite with no barrier, which may be too easy, the precursor alone first goes on depositing at 300 °C in rev-vdW-DF2. Only bare C atoms and chains become graphite, so any other fragments can jam the face, and delay that by over 100 K.", "rev-vdW-DF2": 573.0, "r²SCAN+rVV10": 623.0, "optB88-vdW": 573.0}, {"member": "Ir(EtCp)(cod)", "note": "No temperature can be given in RPBE. With shared crowding, 573 K. The precursor's carbon has no sink in the model's main runs, so any that stays shuts the face, and limits the growth by assumption. A lack of deposition by the precursor alone, or a window's upper end, is therefore no sign that it's stable. In the other limit, if its carbon can also become graphite with no barrier, which may be too easy, the precursor alone first goes on depositing at 325 °C in rev-vdW-DF2. Only bare C atoms and chains become graphite, so any other fragments can jam the face, and delay that by over 100 K.", "r²SCAN+rVV10": 623.0}, {"member": "Ir(MeCp)(chd)", "note": "With shared crowding, 573 K. As the precursor lands, a ligand already lets go of much of its hold on the metal, so its binding includes that, and its first barriers aren't those of the whole molecule. Whether a search finds such a form is partly chance, and can make similar precursors' binding differ by over 2 eV. The precursor's carbon has no sink in the model's main runs, so any that stays shuts the face, and limits the growth by assumption. A lack of deposition by the precursor alone, or a window's upper end, is therefore no sign that it's stable. In the other limit, if its carbon can also become graphite with no barrier, which may be too easy, the precursor alone first goes on depositing at 325 °C in rev-vdW-DF2. Only bare C atoms and chains become graphite, so any other fragments can jam the face, and delay that by over 100 K.", "optB88-vdW": 573.0, "RPBE": 548.0}, {"member": "Ir(MeCp)(cod)", "note": "No temperature can be given in RPBE. The precursor's carbon has no sink in the model's main runs, so any that stays shuts the face, and limits the growth by assumption. A lack of deposition by the precursor alone, or a window's upper end, is therefore no sign that it's stable. In the other limit, if its carbon can also become graphite with no barrier, which may be too easy, the precursor alone first goes on depositing at 325 °C in rev-vdW-DF2. Only bare C atoms and chains become graphite, so any other fragments can jam the face, and delay that by over 100 K.", "r²SCAN+rVV10": 623.0}, {"member": "Ir(acac)(CO)2", "note": "With shared crowding, 473 K. The precursor's carbon has no sink in the model's main runs, so any that stays shuts the face, and limits the growth by assumption. A lack of deposition by the precursor alone, or a window's upper end, is therefore no sign that it's stable. In the other limit, if its carbon can also become graphite with no barrier, which may be too easy, the precursor alone first goes on depositing at 175 °C in rev-vdW-DF2. Only bare C atoms and chains become graphite, so any other fragments can jam the face, and delay that by over 100 K.", "rev-vdW-DF2": 448.0, "r²SCAN+rVV10": 448.0, "optB88-vdW": 473.0, "RPBE": 448.0}, {"member": "Ir(acac)3", "note": "No temperature can be given in RPBE. With shared crowding, 498 K. The precursor's carbon has no sink in the model's main runs, so any that stays shuts the face, and limits the growth by assumption. A lack of deposition by the precursor alone, or a window's upper end, is therefore no sign that it's stable. In the other limit, if its carbon can also become graphite with no barrier, which may be too easy, the precursor alone first goes on depositing at 250 °C in rev-vdW-DF2. Only bare C atoms and chains become graphite, so any other fragments can jam the face, and delay that by over 100 K. Near or below the simulated amounts of C*, DFT's layers rebuild the face or react, so their saturation is unsure, and a real face may go on reacting.", "rev-vdW-DF2": 523.0, "r²SCAN+rVV10": 548.0, "optB88-vdW": 523.0}, {"member": "Ir(cod)Cp", "note": "No temperature can be given in RPBE. The precursor's carbon has no sink in the model's main runs, so any that stays shuts the face, and limits the growth by assumption. A lack of deposition by the precursor alone, or a window's upper end, is therefore no sign that it's stable. In the other limit, if its carbon can also become graphite with no barrier, which may be too easy, the precursor alone first goes on depositing at 300 °C in rev-vdW-DF2. Only bare C atoms and chains become graphite, so any other fragments can jam the face, and delay that by over 100 K.", "rev-vdW-DF2": 573.0, "r²SCAN+rVV10": 573.0}, {"member": "Ir(hfac)(CO)2", "note": "No temperature can be given in rev-vdW-DF2, r²SCAN+rVV10, optB88-vdW and RPBE. The precursor's carbon has no sink in the model's main runs, so any that stays shuts the face, and limits the growth by assumption. A lack of deposition by the precursor alone, or a window's upper end, is therefore no sign that it's stable. In the other limit, if its carbon can also become graphite with no barrier, which may be too easy, the precursor alone still stops up to 650 °C in rev-vdW-DF2. Other residues, or fragments that don't reach bare C, can still shut the face, so that is no sign of stability either."}, {"member": "IrCp(CO)2", "note": "With shared crowding, 573 K. As the precursor lands, a ligand already lets go of much of its hold on the metal, so its binding includes that, and its first barriers aren't those of the whole molecule. Whether a search finds such a form is partly chance, and can make similar precursors' binding differ by over 2 eV. The precursor's carbon has no sink in the model's main runs, so any that stays shuts the face, and limits the growth by assumption. A lack of deposition by the precursor alone, or a window's upper end, is therefore no sign that it's stable. In the other limit, if its carbon can also become graphite with no barrier, which may be too easy, the precursor alone first goes on depositing at 250 °C in rev-vdW-DF2. Only bare C atoms and chains become graphite, so any other fragments can jam the face, and delay that by over 100 K.", "rev-vdW-DF2": 523.0, "r²SCAN+rVV10": 523.0, "optB88-vdW": 623.0}]}, {"quantity": "the width of the film's window of self-limited growth up to 400 °C, in K (25 for each temperature in it)", "methods_and_checks": ["Our own mean-field simulations of thermal ALD on one face of the film, every 25 °C from 50 to 650 °C, with rate constants from plane-wave DFT: rev-vdW-DF2's structures and vibrations, and each functional's single points. Doses are 10 Pa of the precursor for 2 s and 100 Pa of each co-reactant for 10 s. optB88-vdW is close kin to rev-vdW-DF2, and RPBE has no dispersion, which can give a molecule a false barrier to landing. The model has only the film's own surface and buries free carbon only where a quantity says so, so it can miss the decomposition that ends a real window. It assumes that by-products never return, so that an uphill cycle can run, that a dose of Si or B limits itself, and that just one layer of a compound film can react in a cycle, and mixes freely. It also assumes that H and a co-reactant's own species don't crowd the precursor's, though in DFT's layers they do. Many windows rest on that, so a note gives rev-vdW-DF2's value with shared crowding where it differs. Each cycle has its own list of steps, whose choice can change a carbon-bearing precursor's growth hundreds of times, and decide whether there is any. A full layer can jam, since a step's products need their whole size in it, which can give a false lack of growth. Growth can be very sensitive to those sizes: making one residue 7% smaller cut one cycle's a hundredfold, and giving fragments that differ only in H their own sizes, in place of one, moved some onsets by over 200 K, in several functionals alike. Growth counts as the film's where it's near its composition, the precursor doesn't go on depositing with its residues, and no one foreign solid stays favoured, with over one atom a nm² of its foreign elements on the face, through all the doses (in unlimited growth, the precursor's) of the last cycle, or of most of the last ones where they swing. One usually is after some dose, so a real film may be impure. Growth doesn't count as self-limited where a longer dose of the precursor, or of a co-reactant with Al or Zn, was found to raise the deposit steeply, to several layers. All four functionals put every checked deposition from a halide, a carbonyl or RuO4 too far uphill, by about half of its enthalpy's mean size, so a lack of growth, or etching, may be false even where they agree. This model missed our pass mark against published processes (70% of each outcome right, and temperatures within 50 K, better than guessing their median and 75% in order). So did an earlier version, whose cases guided its changes. It ran at its own doses, on flat faces, and is fitted to no case, but wasn't built blind to any. Growth counted, self-limited or not, at any temperature that the paper tried, unless one foreign solid stayed favoured. The figures are rev-vdW-DF2's. Its new cases are too few for a pass. Of 6 processes that grew the metal, it grew it in 3, but all of those are just old cases with one more dose. In 6 that grew an oxide or a nitride, it grew no metal, but nothing else either. For 7 precursors, its temperatures of decomposition were a mean 219 K from the published ones (42% of the absolute temperature; +162 K with its sign), or 120 K (23%; +40 K) if their carbon can become graphite, against 85 K for guessing their median. Many of the published ones are only upper bounds, and one is disputed. On the old cases, which are no test of the changes, it grew the metal in 19 of the 24 that did (RPBE in 4, and rev-vdW-DF2 in 2 if every adsorbate crowds every other), and wrongly in 3 of the 11 that didn't. It was off by 78 K (16%; +58 K) in 18 lowest reported temperatures of growth, against 47 K for guessing, and by 267 K (50%; +255 K) in 8 of decomposition, or 126 K (24%; +37 K) with graphite, against 86 K. Temperatures outside 50 to 650 °C count as those ends, and without graphite 9 of the 15 precursors didn't decompose below 650 °C. Most of the processes that grew the metal burn the ligands of Ru, Rh or Ir, and none confirms the model's growth from a chloride, or of a silicide or an aluminide. The model also missed our pass mark on published processes for Co, Cu, Ni, Pt, W and four nitrides, with no silicide or aluminide among them. They were listed beforehand, but the model was then changed after runs on closely related cycles, and a few weren't calculated. In rev-vdW-DF2 it grew the metal in 13 of 15 that did (7 if every adsorbate crowds every other, and 4 in RPBE), though two of those were only a Cu precursor's own decomposition. The count stayed at 13 until more of nitrogen's steps were added, which made it 14, but that came after these results had been seen, so the gain is no test. It grew the metal in just 2 of 12 more that had been set aside as poorer tests. It grew a conducting nitride in 2 of 10 that did, and only from 450 °C. Of 28 that gave an oxide, another nitride or nothing, it wrongly grew the conductor in 11 (4 with that crowding), and nothing in 14. With O₂ or O₃ as the only co-reactant, all 12 processes of Co, Cu, Ni and W really gave oxides, but it gave the metal in 7. It was off by a mean 122 K (23% of the absolute temperature; +89 K with its sign) in 11 lowest reported temperatures of growth, most of all on the nitrides, against 79 K for guessing their median. In 11 temperatures of decomposition, many only bounds and none on Cu or Ni, it was off by 264 K (51%; +264 K), or 135 K (26%; +84 K) with graphite, against 66 K. Those figures count as 650 °C the 2 that didn't grow below that, and the 7 that didn't decompose (1 with graphite)."], "members": [{"member": "Ir(C2H4)2(acac)", "note": "As the precursor lands, a ligand already lets go of much of its hold on the metal, so its binding includes that, and its first barriers aren't those of the whole molecule. Whether a search finds such a form is partly chance, and can make similar precursors' binding differ by over 2 eV. The precursor's carbon has no sink in the model's main runs, so any that stays shuts the face, and limits the growth by assumption. A lack of deposition by the precursor alone, or a window's upper end, is therefore no sign that it's stable. In the other limit, if its carbon can also become graphite with no barrier, which may be too easy, the precursor alone first goes on depositing at 175 °C in rev-vdW-DF2. Only bare C atoms and chains become graphite, so any other fragments can jam the face, and delay that by over 100 K.", "rev-vdW-DF2": 0.0, "r²SCAN+rVV10": 0.0, "optB88-vdW": 0.0, "RPBE": 0.0}, {"member": "Ir(C2H4)2Cp", "note": "The precursor's carbon has no sink in the model's main runs, so any that stays shuts the face, and limits the growth by assumption. A lack of deposition by the precursor alone, or a window's upper end, is therefore no sign that it's stable. In the other limit, if its carbon can also become graphite with no barrier, which may be too easy, the precursor alone first goes on depositing at 250 °C in rev-vdW-DF2. Only bare C atoms and chains become graphite, so any other fragments can jam the face, and delay that by over 100 K.", "rev-vdW-DF2": 0.0, "r²SCAN+rVV10": 0.0, "optB88-vdW": 0.0, "RPBE": 0.0}, {"member": "Ir(CH2CHCH2)(CO)3", "note": "As the precursor lands, a ligand already lets go of much of its hold on the metal, so its binding includes that, and its first barriers aren't those of the whole molecule. Whether a search finds such a form is partly chance, and can make similar precursors' binding differ by over 2 eV. The precursor's carbon has no sink in the model's main runs, so any that stays shuts the face, and limits the growth by assumption. A lack of deposition by the precursor alone, or a window's upper end, is therefore no sign that it's stable. In the other limit, if its carbon can also become graphite with no barrier, which may be too easy, the precursor alone first goes on depositing at 175 °C in rev-vdW-DF2. Only bare C atoms and chains become graphite, so any other fragments can jam the face, and delay that by over 100 K.", "rev-vdW-DF2": 0.0, "r²SCAN+rVV10": 0.0, "optB88-vdW": 0.0, "RPBE": 0.0}, {"member": "Ir(CH2CHCH2)3", "note": "The precursor's carbon has no sink in the model's main runs, so any that stays shuts the face, and limits the growth by assumption. A lack of deposition by the precursor alone, or a window's upper end, is therefore no sign that it's stable. In the other limit, if its carbon can also become graphite with no barrier, which may be too easy, the precursor alone first goes on depositing at 150 °C in rev-vdW-DF2. Only bare C atoms and chains become graphite, so any other fragments can jam the face, and delay that by over 100 K.", "rev-vdW-DF2": 0.0, "r²SCAN+rVV10": 0.0, "optB88-vdW": 0.0, "RPBE": 0.0}, {"member": "Ir(CH2CHCHCH2)Cp", "note": "The precursor's carbon has no sink in the model's main runs, so any that stays shuts the face, and limits the growth by assumption. A lack of deposition by the precursor alone, or a window's upper end, is therefore no sign that it's stable. In the other limit, if its carbon can also become graphite with no barrier, which may be too easy, the precursor alone first goes on depositing at 225 °C in rev-vdW-DF2. Only bare C atoms and chains become graphite, so any other fragments can jam the face, and delay that by over 100 K.", "rev-vdW-DF2": 0.0, "r²SCAN+rVV10": 0.0, "optB88-vdW": 0.0, "RPBE": 0.0}, {"member": "Ir(EtCp)(chd)", "note": "The precursor's carbon has no sink in the model's main runs, so any that stays shuts the face, and limits the growth by assumption. A lack of deposition by the precursor alone, or a window's upper end, is therefore no sign that it's stable. In the other limit, if its carbon can also become graphite with no barrier, which may be too easy, the precursor alone first goes on depositing at 300 °C in rev-vdW-DF2. Only bare C atoms and chains become graphite, so any other fragments can jam the face, and delay that by over 100 K.", "rev-vdW-DF2": 0.0, "r²SCAN+rVV10": 0.0, "optB88-vdW": 0.0, "RPBE": 0.0}, {"member": "Ir(EtCp)(cod)", "note": "The precursor's carbon has no sink in the model's main runs, so any that stays shuts the face, and limits the growth by assumption. A lack of deposition by the precursor alone, or a window's upper end, is therefore no sign that it's stable. In the other limit, if its carbon can also become graphite with no barrier, which may be too easy, the precursor alone first goes on depositing at 325 °C in rev-vdW-DF2. Only bare C atoms and chains become graphite, so any other fragments can jam the face, and delay that by over 100 K.", "rev-vdW-DF2": 0.0, "r²SCAN+rVV10": 0.0, "optB88-vdW": 0.0, "RPBE": 0.0}, {"member": "Ir(MeCp)(chd)", "note": "As the precursor lands, a ligand already lets go of much of its hold on the metal, so its binding includes that, and its first barriers aren't those of the whole molecule. Whether a search finds such a form is partly chance, and can make similar precursors' binding differ by over 2 eV. The precursor's carbon has no sink in the model's main runs, so any that stays shuts the face, and limits the growth by assumption. A lack of deposition by the precursor alone, or a window's upper end, is therefore no sign that it's stable. In the other limit, if its carbon can also become graphite with no barrier, which may be too easy, the precursor alone first goes on depositing at 325 °C in rev-vdW-DF2. Only bare C atoms and chains become graphite, so any other fragments can jam the face, and delay that by over 100 K. At 150 to 175 °C in optB88-vdW the cycles don't settle, but swing, and their mean is given. Such swings need the model's uniform layer, and may not be real.", "rev-vdW-DF2": 0.0, "r²SCAN+rVV10": 0.0, "optB88-vdW": 0.0, "RPBE": 0.0}, {"member": "Ir(MeCp)(cod)", "note": "The precursor's carbon has no sink in the model's main runs, so any that stays shuts the face, and limits the growth by assumption. A lack of deposition by the precursor alone, or a window's upper end, is therefore no sign that it's stable. In the other limit, if its carbon can also become graphite with no barrier, which may be too easy, the precursor alone first goes on depositing at 325 °C in rev-vdW-DF2. Only bare C atoms and chains become graphite, so any other fragments can jam the face, and delay that by over 100 K.", "rev-vdW-DF2": 0.0, "r²SCAN+rVV10": 0.0, "optB88-vdW": 0.0, "RPBE": 0.0}, {"member": "Ir(acac)(CO)2", "note": "The precursor's carbon has no sink in the model's main runs, so any that stays shuts the face, and limits the growth by assumption. A lack of deposition by the precursor alone, or a window's upper end, is therefore no sign that it's stable. In the other limit, if its carbon can also become graphite with no barrier, which may be too easy, the precursor alone first goes on depositing at 175 °C in rev-vdW-DF2. Only bare C atoms and chains become graphite, so any other fragments can jam the face, and delay that by over 100 K.", "rev-vdW-DF2": 0.0, "r²SCAN+rVV10": 0.0, "optB88-vdW": 0.0, "RPBE": 0.0}, {"member": "Ir(acac)3", "note": "The precursor's carbon has no sink in the model's main runs, so any that stays shuts the face, and limits the growth by assumption. A lack of deposition by the precursor alone, or a window's upper end, is therefore no sign that it's stable. In the other limit, if its carbon can also become graphite with no barrier, which may be too easy, the precursor alone first goes on depositing at 250 °C in rev-vdW-DF2. Only bare C atoms and chains become graphite, so any other fragments can jam the face, and delay that by over 100 K. Near or below the simulated amounts of C*, DFT's layers rebuild the face or react, so their saturation is unsure, and a real face may go on reacting.", "rev-vdW-DF2": 0.0, "r²SCAN+rVV10": 0.0, "optB88-vdW": 0.0, "RPBE": 0.0}, {"member": "Ir(cod)Cp", "note": "The precursor's carbon has no sink in the model's main runs, so any that stays shuts the face, and limits the growth by assumption. A lack of deposition by the precursor alone, or a window's upper end, is therefore no sign that it's stable. In the other limit, if its carbon can also become graphite with no barrier, which may be too easy, the precursor alone first goes on depositing at 300 °C in rev-vdW-DF2. Only bare C atoms and chains become graphite, so any other fragments can jam the face, and delay that by over 100 K.", "rev-vdW-DF2": 0.0, "r²SCAN+rVV10": 0.0, "optB88-vdW": 0.0, "RPBE": 0.0}, {"member": "Ir(hfac)(CO)2", "note": "The precursor's carbon has no sink in the model's main runs, so any that stays shuts the face, and limits the growth by assumption. A lack of deposition by the precursor alone, or a window's upper end, is therefore no sign that it's stable. In the other limit, if its carbon can also become graphite with no barrier, which may be too easy, the precursor alone still stops up to 650 °C in rev-vdW-DF2. Other residues, or fragments that don't reach bare C, can still shut the face, so that is no sign of stability either.", "rev-vdW-DF2": 0.0, "r²SCAN+rVV10": 0.0, "optB88-vdW": 0.0, "RPBE": 0.0}, {"member": "IrCp(CO)2", "note": "As the precursor lands, a ligand already lets go of much of its hold on the metal, so its binding includes that, and its first barriers aren't those of the whole molecule. Whether a search finds such a form is partly chance, and can make similar precursors' binding differ by over 2 eV. The precursor's carbon has no sink in the model's main runs, so any that stays shuts the face, and limits the growth by assumption. A lack of deposition by the precursor alone, or a window's upper end, is therefore no sign that it's stable. In the other limit, if its carbon can also become graphite with no barrier, which may be too easy, the precursor alone first goes on depositing at 250 °C in rev-vdW-DF2. Only bare C atoms and chains become graphite, so any other fragments can jam the face, and delay that by over 100 K. Growth counts as self-limited at 475 to 500 and 600 °C in optB88-vdW, though it's unlimited at a lower temperature. Only thresholds tell the two apart, so it may still rise in step with the dose.", "rev-vdW-DF2": 0.0, "r²SCAN+rVV10": 0.0, "optB88-vdW": 0.0, "RPBE": 0.0}, {"member": "IrF6", "note": "IrF4 leaves as fast as its vapour pressure in the model allows at 50 °C in optB88-vdW. That rate is an upper bound, and the pressure can be several powers of ten off, so any etching, onset or end of growth there is unsure. Up to 400 °C the film is etched as IrF4 in only some functionals (350 to 400 °C in optB88-vdW; 150 to 400 °C in RPBE), so that may be their error. Near or below the simulated amounts of C*, DFT's layers rebuild the face or react, so their saturation is unsure, and a real face may go on reacting.", "rev-vdW-DF2": 0.0, "r²SCAN+rVV10": 0.0, "optB88-vdW": 0.0, "RPBE": 0.0}], "agreement": {"margin": 25.0, "all methods but RPBE": {"on_each_member's_sign": {"agree": 0, "disagree": 0, "too_close_to_tell": 15}, "on_each_pair's_order": {"agree": 0, "disagree": 0, "too_close_to_tell": 105}}, "all methods": {"on_each_member's_sign": {"agree": 0, "disagree": 0, "too_close_to_tell": 15}, "on_each_pair's_order": {"agree": 0, "disagree": 0, "too_close_to_tell": 105}}, "r²SCAN+rVV10 against rev-vdW-DF2": {"on_each_member's_sign": {"agree": 0, "disagree": 0, "too_close_to_tell": 15}, "on_each_pair's_order": {"agree": 0, "disagree": 0, "too_close_to_tell": 105}, "mean_difference": 0.0, "mean_absolute_difference_as_percent_of_the_mean_size": null, "mean_absolute_difference_in_changes_between_members_as_percent_of_their_mean_size": null}, "optB88-vdW against rev-vdW-DF2": {"on_each_member's_sign": {"agree": 0, "disagree": 0, "too_close_to_tell": 15}, "on_each_pair's_order": {"agree": 0, "disagree": 0, "too_close_to_tell": 105}, "mean_difference": 0.0, "mean_absolute_difference_as_percent_of_the_mean_size": null, "mean_absolute_difference_in_changes_between_members_as_percent_of_their_mean_size": null}, "RPBE against rev-vdW-DF2": {"on_each_member's_sign": {"agree": 0, "disagree": 0, "too_close_to_tell": 15}, "on_each_pair's_order": {"agree": 0, "disagree": 0, "too_close_to_tell": 105}, "mean_difference": 0.0, "mean_absolute_difference_as_percent_of_the_mean_size": null, "mean_absolute_difference_in_changes_between_members_as_percent_of_their_mean_size": null}}}]}